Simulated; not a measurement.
{"series": "Adsorption of the methylchlorosilanes on amorphous Si₃N₄ with 4.3 NH₂ and 4.3 NH per nm²", "what_changes": "the number of Cl", "about": "These values are gathered from the members' own records, and the series may have further members that aren't given here. A pair of members is compared in the methods that have both. The methods disagree on it if two put it in opposite orders, each by more than any stated margin, and it's otherwise too close to tell if one is within that margin. Signs are counted likewise. A percentage is null where the mean size is within the margin. Agreement between methods doesn't show that they're right.", "quantities": [{"quantity": "adsorption energy, in eV", "methods_and_checks": ["Plane-wave PAW DFT, with one adsorbate in a periodic slab's cell. A learned potential proposed the poses, r²SCAN+rVV10 relaxed the best, and the other functionals took its lowest structure, which they relaxed again on metals and left as it was elsewhere, so another form may be lower in them. Each value is for the lowest structure found in which the adsorbate stays whole, counted from the clean slab and the free adsorbate, and is negative for binding. A member that reacted in every start, or in effect in its lowest structure, is missing. Reactions weren't searched for and no barrier was calculated, so a member with no remark on a lower product may be only metastable too. Members can also differ in their cell, as each one's coverage shows, and unlike surfaces in their slab's thickness and in how fully they're ended."], "members": [{"member": "SiMe4", "note": "0.9 per nm²; no bond to the surface; counted from a metastable form of the clean slab; its class is unchecked against measurements", "r²SCAN+rVV10": -0.46, "rev-vdW-DF2": -0.41, "RPBE-D3": -0.5, "HSE06-D3": -0.57, "ωB97M-V": -0.52}, {"member": "SiMe3Cl", "note": "0.9 per nm²; no bond to the surface; counted from a metastable form of the clean slab; its class is unchecked against measurements", "r²SCAN+rVV10": -0.53, "rev-vdW-DF2": -0.48, "RPBE-D3": -0.57, "HSE06-D3": -0.63, "ωB97M-V": -0.59}, {"member": "SiCl4", "note": "0.9 per nm²; Si bonded to the surface's N at 1.70 Å, hydrogen-bonded, with 1 N–H bond of the slab opened; counted from a metastable form of the clean slab; its class is unchecked against measurements", "r²SCAN+rVV10": -1.07, "rev-vdW-DF2": -1.02, "RPBE-D3": -0.95, "HSE06-D3": -1.34, "ωB97M-V": -1.14}], "agreement": {"margin": 0.05, "all methods": {"on_each_member's_sign": {"agree": 3, "disagree": 0}, "on_each_pair's_order": {"agree": 3, "disagree": 0}}, "rev-vdW-DF2 against r²SCAN+rVV10": {"on_each_member's_sign": {"agree": 3, "disagree": 0}, "on_each_pair's_order": {"agree": 3, "disagree": 0}, "mean_difference": 0.05, "mean_absolute_difference_as_percent_of_the_mean_size": 7.3, "mean_absolute_difference_in_changes_between_members_as_percent_of_their_mean_size": 0.0}, "RPBE-D3 against r²SCAN+rVV10": {"on_each_member's_sign": {"agree": 3, "disagree": 0}, "on_each_pair's_order": {"agree": 3, "disagree": 0}, "mean_difference": 0.0133, "mean_absolute_difference_as_percent_of_the_mean_size": 9.7, "mean_absolute_difference_in_changes_between_members_as_percent_of_their_mean_size": 26.2}, "HSE06-D3 against r²SCAN+rVV10": {"on_each_member's_sign": {"agree": 3, "disagree": 0}, "on_each_pair's_order": {"agree": 3, "disagree": 0}, "mean_difference": -0.16, "mean_absolute_difference_as_percent_of_the_mean_size": 23.3, "mean_absolute_difference_in_changes_between_members_as_percent_of_their_mean_size": 27.9}, "ωB97M-V against r²SCAN+rVV10": {"on_each_member's_sign": {"agree": 3, "disagree": 0}, "on_each_pair's_order": {"agree": 3, "disagree": 0}, "mean_difference": -0.0633, "mean_absolute_difference_as_percent_of_the_mean_size": 9.2, "mean_absolute_difference_in_changes_between_members_as_percent_of_their_mean_size": 1.6}}}]}